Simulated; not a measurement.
{"formula": "FrKSe5", "space_group": "Cm", "property": "band gap", "method": {"name": "HSE06, without phonons or spin–orbit coupling, but for the values that name the coupling", "program": "dft", "known_error": "In our tests on 150 semiconductors to which it gave 1 to 4 eV, HSE06 missed the measured gap by 0.3 eV on average, and was up to about 1 eV too narrow in ionic ones."}, "notes": ["The change that spin–orbit coupling makes to the gap is from HSE06 made self-consistent with it.", "Coordinates of k are in the reciprocal axes of the conventional cell.", "The remaining notes are on the crystal's structure and ground state.", "Nearly all the compounds of Fr from which the hull is built are copies of like elements' compounds, so a missing competing phase is likelier than usual."], "caution": "The crystal's structure or ground state is in some doubt; see the notes after the results.", "values": {"band_gap_eV": 1.75, "gap_type": "indirect", "valence_top_at": "Γ", "conduction_bottom_at": "zone-boundary point k = (1, 0, 0)", "least_direct_gap_eV": 1.96, "least_direct_gap_at": "zone-boundary point k = (1, 0, −0.5)", "band_gap_with_spin_orbit_eV": 1.72, "least_direct_gap_with_spin_orbit_eV": 1.91}, "structure": {"cell": {"a": 11.973, "b": 8.981, "c": 4.842, "beta": 120.01}, "sites": [["Fr", "2a", 0, 0, 0], ["K", "2a", 0.3679, 0, 0.7637], ["Se", "2a", 0.6621, 0, 0.4497], ["Se", "4b", 0.11, 0.2925, 0.6724], ["Se", "4b", 0.2969, 0.25, 0.1735]], "relaxed_in": "r²SCAN+rVV10", "starting_structure": "a guess, made by putting other elements into another crystal's structure, with its cell estimated from like compounds, by learned potentials and a fit to DFT's volumes"}, "ground_state": {"method": "r²SCAN+rVV10", "program": "dft", "energy_above_hull_meV_per_atom": 30, "band_gap_eV": 1.17, "band_gap_with_spin_orbit_eV": 1.15, "magnetic_order": "none"}, "notes_on_the_results": {"notes": ["The remaining notes are on the crystal's structure and ground state.", "The crystal's relaxation moved far from the starting structure."]}, "run_times": {"this_property": ["HSE06 single point with band energies, 2 runs (7 atoms): 8 s (18 k-points, bands at 1 k-point) and 32 s (75 k-points, bands at 5 k-points) on 16 vCPUs (Intel Xeon).", "HSE06+SOC single point with band energies (7 atoms, 18 k-points, bands at 1 k-point): 2.6 min on 32 vCPUs (Intel Xeon).", "Together these used 94 vCPU-minutes."]}}